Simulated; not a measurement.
{"film": "amorphous In–Ga–Zn oxide (In:Ga:Zn = 3:2:1)", "defect": "an added O₂ molecule", "series": "O₂ molecules in amorphous In–Ga–Zn oxide (In:Ga:Zn = 3:2:1), from site to site", "method": "Plane-wave PAW DFT in our DFT code, at the one k-point (¼, ¼, ¼) and at the film's own fixed lattice. r²SCAN found the structures, with the middle of a smooth cutoff at 330 eV in the searches and then at 540 eV. HSE06, DD-PBE0 and HISS are single points at those structures, at 510 eV. DD-PBE0 has 1/ε∞ = 0.267 of exact exchange, by the film's calculated ε∞, and HISS is a double range-separated hybrid. An even number of electrons was relaxed without spin, and then tested for a lower magnetic state in r²SCAN, but not in the hybrids. \"HSE06, relaxed\" is no single point, but has each structure converged again in HSE06. At each charge DFT relaxed starting structures about the site. Where a first round of those gave a form of the wanted sort, with an even number of electrons, a learned potential proposed more. The lowest form of that sort was taken, which needn't be the lowest in the cell. Where hops were searched, it then settled, step by step, into any lower minimum that it reaches with its charge kept, either over less than 0.2 eV or, if that minimum is no hop away, by a way no higher than its lowest hop. The film wasn't annealed about it. The two added O stay bonded: as a molecule at 0, a superoxide at −1 and a peroxide at −2. Unlike other even forms, the molecule was relaxed with spin, as a triplet, and has to keep at least 1.4 of its spin of 2 on its own atoms. Two separate added O may lie lower, and so may the charge −4, as two oxide ions. The first starts lay within about 3.5 Å of the chosen O, and were followed wherever they relaxed to. No dispersion correction was added, which would lower a molecule's energy in the film. Its turning and rattling are treated as harmonic vibrations, which is crude in a wide void. A hop moves the defect by over 1.5 Å, or changes which anions are bonded to each other. It keeps its charge all the way, and in r²SCAN has a barrier back of at least 0.15 eV. Ways on which the charge leaves for a band weren't aimed at, and don't count. A hop may only cross the void that it's in, and leaving that can take several times as much, so the lowest doesn't show how mobile it is. It starts beside its cell's widest void, so the barriers to leaving that are probably higher than those between narrower places. Only the triplet's moves to other voids were aimed at, and at most sites only to those in which the molecule has at least 1.6 of its spin. That shuts out narrow voids, and any where it shares its spin with the film's O. A way counts if it keeps 1.4 at every minimum, though it may have less at a saddle. Splitting, or bonding to the film's O as a singlet, may be easier. A hop's barrier is r²SCAN's highest saddle over the start, with no zero-point energy or correction for images. Where it has several, those within 0.1 eV of that one were tested too, and some lower ones, as where its prefactor is large. Its rate adds the waiting time over any of them that lengthens the wait by a quarter or more in some method. An untested one may still be the slowest. A rate is along that one way, and counts no time in any minimum but the start. A hop's end may fall further. A single hop may be undone, so these aren't the activation energies of diffusion. Climbing-image nudged elastic bands (NEBs) ran towards the likeliest neighbouring minima. A saddle was sought at each hump, and any that converged was relaxed down both sides, until saddles, or NEBs with no hump, joined the two ends, or a few rounds had run. The lowest hops found are given, with each sort of end in turn. Rates are from harmonic transition-state theory with quantum modes and no thermal expansion, times Skodje and Truhlar's tunnelling factor for a parabolic barrier. A prefactor is one saddle's rate divided by exp(−barrier/kT), so it includes the zero-point energy, which the barrier leaves out. Every method's rate has r²SCAN's prefactor, in which any other mode within 15 cm⁻¹ of zero counts as 15. The modes are the whole cell's, at the lower cutoff. Structures and charges are r²SCAN's. A way that was still unjoined after a few rounds of NEBs was dropped, unless those put it under every joined hop, in which case more were run. In, Ga and Zn count as bonded to O, F or N within 2.65, 2.35 and 2.5 Å, and to Cl within 0.35 more. Two anions are bonded within 2.1 Å, or 2.3 with Cl. A metal's count of O leaves out an added O₂. Its bond to O is broken or made if it passes that length by 0.15 Å on both sides.", "film's_making": "The film is modelled by 8 cubic, periodic and stoichiometric cells of 174 atoms, with no surface and no hydrogen of their own. A learned potential cooled each from a melt, at 10 K/ps from 1,900 to 700 K, at no pressure. r²SCAN relaxed the cells to zero pressure, though a cube keeps a shear stress of about 1 GPa, and aged them: it put a vacancy (neutral, and +2) or a proton at each O, or a hydride beside each metal atom, relaxed, undid that and relaxed again, and kept any form that was over 0.04 eV lower with no O–O or metal–metal bond. A wider search can still find lower ones. A sputtered or ALD film isn't made so, and its structure may differ.", "known_errors": "At 14 sites of seven such defects in two compositions, r²SCAN's search was repeated with about twice the starts and paths. Two, of F and Cl in an O's place, found lower starts and hadn't ended. Of the others' 14 lowest barriers, eight stayed within 0.05 eV, and six fell, by 3 to 23%, so a lower hop is often missed. Converged again in cells four times as large, in r²SCAN at the lower cutoff, 13 barriers moved by 0.06 eV (root mean square; 4% of their mean), and one of them by about 20%. Another, which moves 26 atoms, didn't converge there. At the same structures, 94 r²SCAN barriers, none of them O₂'s, differed in VASP by 0.05 eV (root mean square; 4% of their mean), and the oxide ion's by 9%. Against the RPA at the same structures, 131 barriers of F, Cl, N₂ and the oxide ion differed by 8% in r²SCAN, 4% in HSE06, 5% in DD-PBE0 and 14% in HISS (root mean squares, over their mean of 1.3 eV). These defects' prefactors weren't tested, and nor was the harmonic approximation.", "lab_check": "We know of no measured barrier or rate that is surely this defect's, so these values are unchecked.", "cell": {"atoms": "In36 Ga24 Zn12 O102", "side_Å": 12.99, "film's_density_g/cm³": 6.15}, "site": "cell 3, site 88, an O that was chosen beside its cell's widest void", "charges": [{"charge": "0", "start": {"it_is": "a triplet O₂ molecule", "bonds": ["O–O at 1.215 Å"], "its_anions": [{"atom": "O", "its_metals_(and_how_many_O_each_has)": "Zn at 2.36 Å (4 O)", "Bader_charge_e": -0.08, "spin": 0.9}, {"atom": "O", "its_metals_(and_how_many_O_each_has)": "none", "Bader_charge_e": -0.08, "spin": 0.88}]}, "other_charges'_lowest_forms,_with_electrons_at_the_conduction_edge": {"−1": {"away_Å": 0.5, "over_this_start,_with_that_move_but_no_barrier_eV": {"r²SCAN": -0.31, "HSE06": -0.57, "DD-PBE0": -0.96, "HISS": -1.13, "HSE06, relaxed": -0.61}}, "−2": {"away_Å": 5.1, "over_this_start,_with_that_move_but_no_barrier_eV": {"r²SCAN": -0.65, "HSE06": -1.08, "DD-PBE0": -1.83, "HISS": -2.1, "HSE06, relaxed": -1.18}}}, "search": "12 relaxations at neighbouring places, 4 NEBs and 6 saddles, some of which may be the same", "hops": [{"hop": "O₂ moves to another place", "its_move_Å": 3.2, "saddles_on_the_way": 2, "film's_change": {"furthest_move": "O by 3.50 Å", "move_over_0.5_Å": "2 O"}, "saddle": {"its_unstable_mode_moves_most": "O", "bonds": ["O–O at 1.220 Å"], "its_anions": [{"atom": "O", "its_metals_(and_how_many_O_each_has)": "Zn at 2.37 Å (4 O)", "Bader_charge_e": -0.1, "spin": 0.85}, {"atom": "O", "its_metals_(and_how_many_O_each_has)": "none", "Bader_charge_e": -0.05, "spin": 0.93}], "moving_O's_metals": "Zn at 2.37 Å (4 O)", "atoms_within_3.5_Å_of_the_moving_O_xyz": "O 0.00 0.00 0.00; O 0.59 -0.98 0.43; Zn -0.95 -1.22 -1.81; O -1.85 -1.72 -0.12; O 2.48 0.85 0.40; O 0.05 -0.36 2.64; O 1.05 -1.52 -2.09; O 0.15 2.35 -1.52; Zn 1.72 0.59 2.26; In 2.75 -0.51 -1.29; O -0.84 0.28 -3.04; In -1.81 0.55 2.57; In 1.87 2.65 -0.42", "imaginary_wavenumber_cm⁻¹": 46}, "end": {"it_is": "a triplet O₂ molecule", "bonds": ["O–O at 1.212 Å"], "its_anions": [{"atom": "O", "its_metals_(and_how_many_O_each_has)": "In at 2.61 Å (5 O)", "Bader_charge_e": -0.1, "spin": 0.85}, {"atom": "O", "its_metals_(and_how_many_O_each_has)": "Zn at 2.32 Å (4 O)", "Bader_charge_e": -0.06, "spin": 0.92}]}, "end_over_the_start_eV": {"r²SCAN": 0.05, "HSE06": 0.08, "DD-PBE0": 0.09, "HISS": 0.12, "HSE06, relaxed": 0.07}, "barrier_eV": {"r²SCAN": 0.37, "HSE06": 0.35, "DD-PBE0": 0.35, "HISS": 0.37}, "barrier's_range_across_methods": {"eV": 0.02, "percent_of_their_mean": 5}, "zero-point_change_eV": 0.01, "rates": {"100 °C": {"prefactor_THz": 0.36, "log10_of_the_rate_per_second": {"r²SCAN": 6.6, "HSE06": 6.8, "DD-PBE0": 6.8, "HISS": 6.6}, "range_in_decades": 0.3}, "250 °C": {"prefactor_THz": 0.36, "log10_of_the_rate_per_second": {"r²SCAN": 8.0, "HSE06": 8.2, "DD-PBE0": 8.2, "HISS": 8.0}, "range_in_decades": 0.2}, "400 °C": {"prefactor_THz": 0.35, "log10_of_the_rate_per_second": {"r²SCAN": 8.8, "HSE06": 8.9, "DD-PBE0": 8.9, "HISS": 8.8}, "range_in_decades": 0.1}}, "notes": ["At the saddle, a run in relaxed HSE06 failed."]}], "barriers_of_the_other_hops_that_were_found,_in_r²SCAN_at_the_lower_cutoff_eV": [2.1], "notes": ["In r²SCAN, HSE06, DD-PBE0, HISS and relaxed HSE06, another charge's lowest form lies under the top of every hop that was found, so it may sooner change its charge in a film that has free electrons. Doing so in place may take more."]}], "note_on_the_runs": "A run of rough relaxations has up to four, with the time of all and the steps of the longest.", "run_times": ["rough r²SCAN relaxations of a search, in our DFT code, 3 runs (176 atoms): 764 to 1,139 s each on 8 vCPUs (AMD EPYC 9755).", "rough r²SCAN bands, with their saddles and descents, in our DFT code, 4 runs (176 atoms): 888 to 8,367 s each on 8 vCPUs (AMD EPYC 9755, Intel Xeon).", "r²SCAN saddle search and single point, in our DFT code (176 atoms): 507 s on 16 vCPUs (AMD EPYC).", "single points in HSE06, DD-PBE0, HISS, with the search for lower states, in our DFT code (176 atoms): 339 s on one H100.", "r²SCAN relaxation and single point, in our DFT code (176 atoms): 1,514 s on 16 vCPUs (Intel Xeon).", "single points in HSE06, DD-PBE0, HISS, with the search for lower states, in our DFT code (176 atoms): 2,777 s on 32 vCPUs (AMD EPYC).", "HSE06 relaxation and single point, in our DFT code (176 atoms): 1,197 s on 32 vCPUs (AMD EPYC).", "the whole cell's rough r²SCAN force constants, by finite differences, in our DFT code, 2 runs (176 atoms): 13,656 to 24,361 s each on 8 vCPUs (AMD EPYC, Intel Xeon).", "the whole cell's rough r²SCAN force constants, by finite differences, in our DFT code (176 atoms): 365 s on one H100.", "single points in r²SCAN, HSE06, DD-PBE0, HISS, with the search for lower states, in our DFT code, 2 runs (176 atoms): 214 to 315 s each on one H100."]}